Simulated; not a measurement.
{"series": "The cleavage of fcc Cu, with Ta on Cu sites, 1 in 4 cells", "what_changes": "the plane", "about": "These values are gathered from the members' own records, and the series may have further members that aren't given here. A pair of members is compared in the methods that have both. The methods disagree on it if two put it in opposite orders, each by more than any stated margin, and it's otherwise too close to tell if one is within that margin. Signs are counted likewise. A percentage is null where the mean size is within the margin. Agreement between methods doesn't show that they're right.", "quantities": [{"quantity": "the change in the relaxed work of separation, in eV for each guest", "methods_and_checks": ["The work of separation is the energy to part the crystal at a cut, per unit area, and so is the sum of the two new faces' energies. The rigid one moves the two sides apart with no atom relaxed, and the traction is its slope with the opening. The relaxed work's change for each guest is the guest's energy on the new face less that in the crystal, which is the segregation energy in Rice and Wang's theory of embrittlement. A negative one weakens the crystal. The number of guests is fixed, as in a fast fracture, and every cell is neutral. r²SCAN relaxed a member in VASP 6.6.1 (a patched build), and any other functional is a single point on its structures, strained to its own lattice but for HSE06 and r²SCAN+rVV10. On the cases calculated so far, the main method missed its check against published measurements, most of them taken from abstracts or at second hand: against solutes' measured enthalpies of segregation to elements' surfaces, the sign was right in 63 of 69. The size was off by 85% (0.33 eV) at the median of 30, and typically 1.7 times the measured one, and the order was right in 87% of the pairs whose measurements differ by over 30%."], "members": [{"member": "(1 1 1)", "r2SCAN": 0.07, "PBEsol": 0.1, "RPBE": 0.33, "r2SCAN+rVV10": 0.08}, {"member": "(1 0 0)", "r2SCAN": 0.49, "PBEsol": 0.53, "RPBE": 0.76, "r2SCAN+rVV10": 0.47}], "agreement": {"margin": 0.03, "all methods": {"on_each_member's_sign": {"agree": 2, "disagree": 0}, "on_each_pair's_order": {"agree": 1, "disagree": 0}}, "PBEsol against r2SCAN": {"on_each_member's_sign": {"agree": 2, "disagree": 0}, "on_each_pair's_order": {"agree": 1, "disagree": 0}, "mean_difference": 0.035, "mean_absolute_difference_as_percent_of_the_mean_size": 12.5, "mean_absolute_difference_in_changes_between_members_as_percent_of_their_mean_size": 2.4}, "RPBE against r2SCAN": {"on_each_member's_sign": {"agree": 2, "disagree": 0}, "on_each_pair's_order": {"agree": 1, "disagree": 0}, "mean_difference": 0.265, "mean_absolute_difference_as_percent_of_the_mean_size": 94.6, "mean_absolute_difference_in_changes_between_members_as_percent_of_their_mean_size": 2.4}, "r2SCAN+rVV10 against r2SCAN": {"on_each_member's_sign": {"agree": 2, "disagree": 0}, "on_each_pair's_order": {"agree": 1, "disagree": 0}, "mean_difference": -0.005, "mean_absolute_difference_as_percent_of_the_mean_size": 5.4, "mean_absolute_difference_in_changes_between_members_as_percent_of_their_mean_size": 7.1}}}, {"quantity": "the change in the peak of the rigid traction, in per cent", "methods_and_checks": ["The work of separation is the energy to part the crystal at a cut, per unit area, and so is the sum of the two new faces' energies. The rigid one moves the two sides apart with no atom relaxed, and the traction is its slope with the opening. The relaxed work's change for each guest is the guest's energy on the new face less that in the crystal, which is the segregation energy in Rice and Wang's theory of embrittlement. A negative one weakens the crystal. The number of guests is fixed, as in a fast fracture, and every cell is neutral. r²SCAN relaxed a member in VASP 6.6.1 (a patched build), and any other functional is a single point on its structures, strained to its own lattice but for HSE06 and r²SCAN+rVV10. On the cases calculated so far, the main method missed its check against published measurements, most of them taken from abstracts or at second hand: against solutes' measured enthalpies of segregation to elements' surfaces, the sign was right in 63 of 69. The size was off by 85% (0.33 eV) at the median of 30, and typically 1.7 times the measured one, and the order was right in 87% of the pairs whose measurements differ by over 30%."], "members": [{"member": "(1 1 1)", "r2SCAN": 3.5, "PBEsol": 3.1, "RPBE": 8.9, "r2SCAN+rVV10": 3.2}, {"member": "(1 0 0)", "r2SCAN": 8.7, "PBEsol": 7.6, "RPBE": 14.4, "r2SCAN+rVV10": 8.1}], "agreement": {"margin": 1.0, "all methods": {"on_each_member's_sign": {"agree": 2, "disagree": 0}, "on_each_pair's_order": {"agree": 1, "disagree": 0}}, "PBEsol against r2SCAN": {"on_each_member's_sign": {"agree": 2, "disagree": 0}, "on_each_pair's_order": {"agree": 1, "disagree": 0}, "mean_difference": -0.75, "mean_absolute_difference_as_percent_of_the_mean_size": 12.3, "mean_absolute_difference_in_changes_between_members_as_percent_of_their_mean_size": 13.5}, "RPBE against r2SCAN": {"on_each_member's_sign": {"agree": 2, "disagree": 0}, "on_each_pair's_order": {"agree": 1, "disagree": 0}, "mean_difference": 5.55, "mean_absolute_difference_as_percent_of_the_mean_size": 91.0, "mean_absolute_difference_in_changes_between_members_as_percent_of_their_mean_size": 5.8}, "r2SCAN+rVV10 against r2SCAN": {"on_each_member's_sign": {"agree": 2, "disagree": 0}, "on_each_pair's_order": {"agree": 1, "disagree": 0}, "mean_difference": -0.45, "mean_absolute_difference_as_percent_of_the_mean_size": 7.4, "mean_absolute_difference_in_changes_between_members_as_percent_of_their_mean_size": 5.8}}}]}